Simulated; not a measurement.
{"subject": "Segregation of Ge to the Σ11 (332)[1-10] symmetric tilt boundary of Mo (bcc)", "series": ["Guests at the Σ11 (332)[1-10] symmetric tilt boundary of Mo (bcc), in which the guest changes", "Ge at the grain boundaries of Mo (bcc), in which the boundary changes", "Ge at the Σ11 (332)[1-10] symmetric tilt boundary of bcc metals, in which the host changes"], "method": "Plane-wave PAW r²SCAN, at a cutoff of 450 eV, with no spin–orbit coupling, zero-point energy or entropy. The periodic cell has 152 sites and one guest for every 0.93 nm² of the boundary, 10.3 Å from its images. Its size is fixed, and its second boundary, whose atoms are held, is 13.0 Å away. The learned potential PET-MAD proposed forms at the boundary from 21 starts. r²SCAN relaxed 7 of those forms, mostly the likeliest to be lowest. The perfect crystal, in a cell of 128 sites, was searched likewise. The starts had the guest both on sites and in holes, and an atom that it replaces goes to the perfect crystal. A guest beside a vacancy wasn't tried, and a large one may lie lower there. Relaxations ran to 0.015 eV/Å, looser than the program's default, on 4 k-points with a Gaussian smearing of 0.25 eV. Each energy is a single point on 24 k-points, at a smearing of 0.15 eV, with a search for lower electronic states, extrapolated to no smearing. In those the program solves a few k-points and interpolates to the rest, which isn't its default, and the search's trials take a coarser mesh. The other cells' meshes are about as dense. The other methods are such single points on r²SCAN's lowest structures, scaled to their own volume of Mo: PBEsol (300 eV, lengths × 0.9932) and RPBE (300 eV, lengths × 1.008). Neighbours are an element's atoms up to 1.25 times as far as its nearest. A segregation energy is a form's energy less that of the guest's lowest form in the perfect crystal, so a negative one means that the boundary binds it. Whether the guest would dissolve or precipitate isn't tested.", "known_errors": "In our tests on 14 cases in metals, twice the area moved the lowest segregation energy by 0.04 eV on average (6% of the mean size, and at most 0.20 eV), and the change in the work of separation by 0.05 eV on average (5% of the mean size, and at most 0.39 eV). Harder searches on other potentials found a form over 0.05 eV lower, in the bulk or at the boundary, in none of 40 random cases, and on the faces in 1 of 40.", "lab_check": "This sort missed its lab check, of segregation energies in metals. Differences between guests' enthalpies in one metal were off by 0.43 eV, or 139% of their measured size. The median of three of our higher-energy boundaries stood for a polycrystal. Ours is the lowest site's energy at 0 K, while a measurement is made hot, and averages over many sites.", "clean_boundary": {"method": "r²SCAN", "crystal": "bcc", "sigma": 11, "disorientation_deg": 50.48, "energy_J_m2": 1.934, "excess_volume_A": 0.22, "work_of_separation_J_m2": 4.58, "roomiest_hole_radius_A": 2.0, "roomiest_hole_radius_in_the_bulk_A": 1.76, "repeat_in_coincidence_cells": 1, "found_by": "A search of 5,443 trials on interatomic potentials, ranked by the learned PET-MAD, varied the grains' slide, the boundary's number of atoms and its repeat, at the crystal's composition. r²SCAN relaxed the lowest candidates, and this is the lowest of those that ended soundly, or the simplest that ties with it. Another form lies within 3% of its energy."}, "in_the_perfect_crystal": [{"form": "in place of Mo", "r²SCAN": {"site_without_the_guest": {"neighbours": "14 Mo at a mean 2.91 Å", "Voronoi_volume_A3": 15.6}, "guest_to_neighbours_A": {"Mo": [2.75, 2.75, 2.75, 2.75, 2.76, 2.76, 2.76, 2.76, 3.12, 3.12, 3.12, 3.12, 3.12, 3.12]}, "guest_Voronoi_volume_A3": 15.9, "largest_move_of_the_host_A": 0.03, "guest_Bader_charge_e": -0.57}}], "at_the_boundary": [{"form": "in place of Mo, 0.7 Å from the plane", "such_places_per_nm2": 8.59, "r²SCAN": {"site_without_the_guest": {"neighbours": "12 Mo at a mean 2.84 Å", "Voronoi_volume_A3": 15.6}, "guest_to_neighbours_A": {"Mo": [2.53, 2.59, 2.65, 2.73, 2.73, 2.82, 2.93, 2.93, 2.94, 2.96, 2.97]}, "guest_Voronoi_volume_A3": 15.7, "largest_move_of_the_host_A": 0.07, "guest_Bader_charge_e": -0.71, "segregation_energy_eV": -0.73}}, {"form": "in place of Mo, 1.9 Å from the plane", "such_places_per_nm2": 8.59, "r²SCAN": {"site_without_the_guest": {"neighbours": "12 Mo at a mean 2.83 Å", "Voronoi_volume_A3": 15.5}, "guest_to_neighbours_A": {"Mo": [2.54, 2.61, 2.62, 2.74, 2.74, 2.78, 2.91, 2.91, 2.96, 3.0, 3.03]}, "guest_Voronoi_volume_A3": 15.8, "largest_move_of_the_host_A": 0.52, "guest_Bader_charge_e": -0.68, "segregation_energy_eV": -0.57}}, {"form": "in place of Mo, 1.0 Å from the plane (the roomiest site)", "such_places_per_nm2": 8.59, "r²SCAN": {"site_without_the_guest": {"neighbours": "13 Mo at a mean 2.99 Å", "Voronoi_volume_A3": 17.8}, "guest_to_neighbours_A": {"Mo": [2.7, 2.7, 2.73, 2.73, 2.84, 2.89, 2.89, 2.91, 3.05, 3.13, 3.3, 3.3]}, "guest_Voronoi_volume_A3": 17.6, "largest_move_of_the_host_A": 0.1, "guest_Bader_charge_e": -0.54, "segregation_energy_eV": -0.24}}, {"form": "in place of Mo, 2.5 Å from the plane", "such_places_per_nm2": 8.59, "r²SCAN": {"site_without_the_guest": {"neighbours": "13 Mo at a mean 2.91 Å", "Voronoi_volume_A3": 16.5}, "guest_to_neighbours_A": {"Mo": [2.73, 2.73, 2.77, 2.78, 2.78, 2.78, 2.84, 2.86, 2.86, 3.18, 3.22, 3.22, 3.23, 3.39]}, "guest_Voronoi_volume_A3": 16.7, "largest_move_of_the_host_A": 0.09, "guest_Bader_charge_e": -0.54, "segregation_energy_eV": -0.23}}, {"form": "in place of Mo, 3.8 Å from the plane", "such_places_per_nm2": 8.59, "r²SCAN": {"site_without_the_guest": {"neighbours": "14 Mo at a mean 2.91 Å", "Voronoi_volume_A3": 15.8}, "guest_to_neighbours_A": {"Mo": [2.73, 2.74, 2.74, 2.78, 2.78, 2.79, 2.83, 2.87, 2.95, 2.95, 3.11, 3.18, 3.18, 3.18]}, "guest_Voronoi_volume_A3": 16.0, "largest_move_of_the_host_A": 0.1, "guest_Bader_charge_e": -0.56, "segregation_energy_eV": 0.02}}, {"form": "in place of Mo, 3.1 Å from the plane (the tightest site)", "such_places_per_nm2": 8.59, "r²SCAN": {"site_without_the_guest": {"neighbours": "12 Mo at a mean 2.85 Å", "Voronoi_volume_A3": 15.3}, "guest_to_neighbours_A": {"Mo": [2.63, 2.67, 2.72, 2.75, 2.75, 2.75, 2.78, 2.78, 3.03, 3.03, 3.08, 3.12]}, "guest_Voronoi_volume_A3": 15.5, "largest_move_of_the_host_A": 0.05, "guest_Bader_charge_e": -0.54, "segregation_energy_eV": 0.14}}], "lowest_form": {"segregation_energy_eV": {"r²SCAN": -0.73, "PBEsol": -0.56, "RPBE": -0.59}, "agreement": "The methods agree on the sign. In r²SCAN, PBEsol and RPBE the boundary binds the guest. They span 0.17 eV, or 23% of the largest."}, "cohesion": {"method": "The cell is parted at the weakest cut that was found for the clean boundary (others may be as weak) by 13 Å of vacuum, with a dipole correction, and relaxed. The change in the work of separation is the guest's energy on the faces less that in its lowest form at the boundary (Rice and Wang's measure), so a positive one strengthens it and a negative one embrittles it. This is ideal brittle parting, with no plasticity, and it matters only as far as the guest gathers there. r²SCAN relaxed 2 of the potential's forms on the faces. Some places that would also draw an added Mo atom out of the perfect crystal aren't counted for an added guest.", "lab_check": "This sort passed its lab check, of the sign of a guest's effect on cohesion in metals. Most of those measurements are loose, and the size of the change is unchecked.", "with_the_guest_in_its_lowest_form_on_or_just_under_either_face": {"form": "in place of Mo, in the outermost plane of a face", "r²SCAN": {"site_without_the_guest": {"neighbours": "7 Mo at a mean 2.78 Å"}, "guest_to_neighbours_A": {"Mo": [2.62, 2.72, 2.73, 2.73, 2.95, 2.95, 3.0]}, "largest_move_of_the_host_A": 0.1, "guest_Bader_charge_e": -0.58, "change_in_work_function_eV": 0.14, "segregation_energy_eV": -1.98}, "change_in_work_of_separation_eV_per_guest": {"r²SCAN": -1.26, "PBEsol": -1.35, "RPBE": -1.29}, "at_this_coverage": {"r²SCAN": {"J_m2": -0.22, "percent_of_the_clean_work": -4.7}}, "agreement": "The methods agree on the sign. In r²SCAN, PBEsol and RPBE it lowers the work of separation of the boundary. They span 0.09 eV, or 7% of the largest."}, "with_the_guest_left_where_that_cut_finds_it": "the same form"}, "structure": {"about": "The lowest form at the boundary, relaxed in r²SCAN, in Å, from the guest outwards. The boundary is normal to z.", "cell": [[8.912, 5.225, 0.0], [-8.912, 5.225, 0.0], [0.0, 0.0, 25.967]], "atoms": "Ge 0.00 0.00 0.00; Mo 0.00 0.31 2.52; Mo 0.00 0.58 -2.53; Mo 0.00 -2.33 -1.26; Mo 2.27 1.49 -0.30; Mo -2.27 1.49 -0.30; Mo -0.01 -2.52 1.28; Mo -2.19 -0.84 -1.76; Mo 2.19 -0.84 -1.76; Mo -0.01 2.65 1.27; Mo 2.23 -1.11 1.60; Mo -2.24 -1.11 1.60; Mo 0.00 2.94 -1.21; Mo 2.23 1.74 3.08; Mo -2.24 1.74 3.09; Mo 0.00 -1.80 -3.86; Mo 0.00 -2.03 3.79; Mo 2.23 1.99 -3.14; Mo -2.23 2.00 -3.14; Mo 2.23 -3.73 -0.32; Mo -2.23 -3.73 -0.33; Mo 4.47 0.08 0.00; Mo -4.47 0.08 0.00; Mo -0.01 3.19 3.78; Mo 2.22 -0.62 4.43; Mo -2.23 -0.62 4.43; Mo 2.22 -0.38 -4.49; Mo -2.23 -0.38 -4.49; Mo 2.23 -3.24 -3.14; Mo -2.23 -3.24 -3.15; Mo 4.46 0.32 2.52; Mo 0.00 -5.14 -0.01; Mo -4.47 0.32 2.52; Mo 0.00 3.41 -3.84; Mo 4.46 0.58 -2.50; Mo -4.46 0.58 -2.50; Mo -4.45 -2.28 -1.22; Mo 4.45 -2.28 -1.22; Mo 2.21 -3.48 3.09; Mo -2.22 -3.48 3.09; Mo 0.00 0.82 5.14; Mo 4.44 -2.53 1.30; Mo 0.00 1.05 -5.17; Mo -4.45 -2.53 1.30; Mo 0.00 -4.66 -2.51; Mo 0.00 -4.91 2.50; Mo 4.44 -1.80 -3.83; Mo -4.44 -1.80 -3.83; Mo 4.45 -2.03 3.79; Mo -4.46 -2.03 3.79; Mo 2.22 2.23 5.78; Mo -2.23 2.23 5.78; Mo 0.00 -1.57 6.46; Mo 0.00 -1.33 -6.52; Mo 0.00 -4.18 -5.17; Mo 2.23 2.47 -5.84; Mo -2.23 2.47 -5.84; Mo 0.00 -4.42 5.13; Mo 2.23 -2.75 -5.85; Mo -2.23 -2.75 -5.85; Mo 4.45 0.81 5.13; Mo -4.46 0.81 5.13; Mo 2.22 -2.99 5.78; Mo -2.23 -2.99 5.78; Mo 4.45 1.05 -5.17; Mo -4.46 1.05 -5.17; Mo 6.69 -1.14 1.60; Mo 6.68 -0.86 -1.81; Mo -6.68 -0.86 -1.81; Mo -6.70 -1.14 1.60; Mo -0.01 3.66 6.46; Mo 2.22 -0.14 7.13; Mo -2.23 -0.14 7.13; Mo 2.22 0.11 -7.19; Mo -2.23 0.11 -7.19; Mo 0.00 3.90 -6.51; Mo -0.01 1.29 7.81; Mo 4.45 -1.32 -6.51; Mo -0.01 1.53 -7.85; Mo 4.45 -1.56 6.46; Mo -4.46 -1.32 -6.51; Mo -4.46 -1.56 6.46; Mo 6.68 -0.63 4.42; Mo -6.69 -0.63 4.42; Mo 6.68 -0.38 -4.49; Mo -6.69 -0.38 -4.50; Mo 0.00 -3.70 -7.84; Mo 0.00 -3.94 7.81; Mo 4.45 1.29 7.81; Mo -4.46 1.29 7.81; Mo 2.22 -2.26 -8.55; Mo 2.22 -2.51 8.48; Mo -2.23 -2.51 8.48; Mo -2.23 -2.26 -8.55; Mo 4.45 1.53 -7.85; Mo -4.46 1.53 -7.85; Mo 2.22 2.72 8.48; Mo -2.23 2.72 8.49; Mo -0.01 -1.09 9.13; Mo -0.01 -0.86 -9.19; Mo 2.22 2.96 -8.55; Mo -2.23 2.96 -8.55; Mo 6.68 -0.14 7.13; Mo -6.69 -0.14 7.13; Mo 6.68 0.10 -7.20; Mo -6.69 0.11 -7.20; Mo -0.01 4.14 9.13; Mo 2.22 0.35 9.84; Mo -2.23 0.35 9.84; Mo 2.22 0.59 -9.89; Mo -2.23 0.59 -9.89; Mo -0.01 4.37 -9.19; Mo 4.45 -1.08 9.13; Mo -4.46 -1.08 9.13; Mo 4.45 -0.86 -9.19; Mo -4.46 -0.85 -9.19; Mo -0.01 1.76 10.48; Mo -0.01 2.02 -10.47; Mo -0.01 -3.21 -10.47; Mo -0.01 -3.47 10.48; Mo 4.45 1.76 10.48; Mo -4.46 1.76 10.48; Mo 4.45 2.02 -10.47; Mo -4.46 2.02 -10.47; Mo 2.22 -2.02 11.17; Mo -2.23 -2.02 11.17; Mo -0.01 -0.34 -11.69; Mo 2.22 -1.76 -11.38; Mo -2.23 -1.76 -11.38; Mo -0.01 -0.59 11.76; Mo 2.22 3.20 11.17; Mo -2.23 3.20 11.17; Mo 6.68 0.35 9.84; Mo -6.69 0.35 9.84; Mo 6.68 0.59 -9.88; Mo -6.69 0.59 -9.88; Mo 2.22 3.47 -11.38; Mo -2.23 3.47 -11.38; Mo 4.45 -0.34 -11.69; Mo -4.46 -0.34 -11.69; Mo 4.45 -0.59 11.76; Mo -4.46 -0.59 11.76; Mo -0.01 4.63 11.76; Mo -0.01 4.88 -11.69; Mo 2.22 0.86 12.67; Mo -2.23 0.86 12.67; Mo -0.01 2.27 12.98; Mo -0.01 -2.96 12.98; Mo 4.45 2.27 12.98; Mo -4.46 2.27 12.98; Mo 6.68 0.86 12.67; Mo -6.69 0.86 12.67"}, "run_times": ["relaxations with the learned potential PET-MAD, which propose the guest's sites, 3 runs (128 to 152 atoms): 70 to 131 s each on 16 vCPUs (AMD EPYC, Intel Xeon).", "r²SCAN relaxation, 15 runs (128 to 153 atoms): 168 to 2,123 s each on 8 vCPUs (AMD EPYC, Intel Xeon).", "r²SCAN single point, with a search for lower electronic states, in the DFT code, 3 runs (128 to 152 atoms): 340 to 1,422 s each on 16 vCPUs (AMD EPYC, Intel Xeon).", "PBEsol stresses of the perfect crystal, for its lattice, in the DFT code (1 atoms): 5 s on 16 vCPUs (AMD EPYC).", "PBEsol single point, with a search for lower electronic states, in the DFT code, 3 runs (128 to 152 atoms): 20 to 28 s each on one H100.", "PBEsol single point, with a search for lower electronic states, in the DFT code (128 atoms): 144 s on 16 vCPUs (AMD EPYC).", "RPBE stresses of the perfect crystal, for its lattice, in the DFT code (1 atoms): 4 s on 16 vCPUs (AMD EPYC).", "RPBE single point, with a search for lower electronic states, in the DFT code, 2 runs (128 atoms): 100 to 253 s each on 16 vCPUs (AMD EPYC).", "r²SCAN single point, with a search for lower electronic states, in the DFT code, 7 runs (152 atoms): 39 to 65 s each on one H100.", "PBEsol single point, with a search for lower electronic states, in the DFT code, 2 runs (152 atoms): 20 to 30 s each on one H200.", "RPBE single point, with a search for lower electronic states, in the DFT code, 2 runs (152 atoms): 24 to 33 s each on one H100.", "RPBE single point, with a search for lower electronic states, in the DFT code, 2 runs (152 atoms): 21 to 26 s each on one H200.", "r²SCAN relaxation (152 atoms): 21 s on one H200.", "r²SCAN relaxation, 3 runs (152 atoms): 17 to 20 s each on one H100.", "r²SCAN single point, with a search for lower electronic states, in the DFT code (152 atoms): 59 s on one H200."]}